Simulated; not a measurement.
{"material": "R-3m Bi(01-12) on I-42d AgAlTe₂(101)", "family": "metals on semiconductors and insulators", "design": {"substrate": "AgAlTe2", "film": "Bi", "fit": 1}, "method": "One abrupt interface between two stoichiometric slabs in vacuum, at 0 K, with the film strained to the substrate. Indices are on the axes of each space group's standard setting. Each crystal was relaxed beforehand in r²SCAN+rVV10 in VASP. The learned potential PET-MAD ranked its faces and endings, and with D3 chose the arrangement, and but for magnetic metals and some other magnets set the film's thinning and inner displacements and each slab's far face, which DFT holds as they are. r²SCAN+rVV10 in our DFT code (PAW, 480 eV, dipole correction) relaxed up to 6 Å on each side of the interface, and the same atoms of each slab alone, for up to three pairs of endings. The values are those of the pair with the highest work of separation less the cost of its two cuts, which is the potential's less what the bare slabs gain in DFT. Band edges are those of the unstrained bulk crystals in HSE06, plus any spin–orbit shift from r²SCAN in VASP, lined up by the atoms' potentials in each slab's middle, and followed to the interface along any field there.", "check_against_measurements": {"summary": "The barriers were compared with published measurements on 249 pairs, whatever face was measured and with a pair's two barriers related by its measured gap, and were 0.45 eV off for electrons and 0.53 for holes (root mean square), with the largest misses on wide gaps. Their differences between two substrates under one metal beat predicting none, though for electrons only narrowly without the gaps of over 5 eV, but those between two metals on one substrate didn't: they were 0.44 eV off against 0.38, though 70% of those measured at 0.2 eV or more had the right sign. The works were compared with those of 62 pairs, mostly from liquid drops on ceramics or glass and then raised by 28% (the median by which the solid metals' calculated surface energies exceed their liquids' measured surface tensions), and were 0.76 J/m² too high on average, most of all on nitrides, SiC and diamond, and their differences were worse than predicting none (1.04 against 0.54 J/m²). The dipole is unchecked. Where two metals' barriers were calculated to differ by 0.65 eV or more, the measured difference was typically a third of that, so a ranking of metals is the calculation's, and may not hold in real contacts. The 25 electron barriers that were calculated at 0.6 eV or less, with 1.5 eV or more for holes, were 0.5 eV too low on average. About a fifth of the library was added after this comparison: most of its magnets, ordered alloys and semimetals, every crystal of over 24 atoms, and those with Pr, Nd or a noble gas. Eleven electron barriers with those metals, seven of them Cr's, were then 0.77 eV off, or 0.43 without Cr on BN, which was 2.2 eV too low. Three more were stopped unfinished.", "properties": {"electron barrier": {"bar": "missed, with an error in a change of substrate of 0.63 eV, against a bar of 0.40 and 1.31 for predicting no change", "least_change_taken_as_resolved": "0.65 eV"}, "hole barrier": {"bar": "missed, with an error in a change of substrate of 0.80 eV, against a bar of 0.40 and 1.71 for predicting no change", "least_change_taken_as_resolved": "0.8 eV"}}, "failed": {"a barrier's change between two metals on one substrate": "an error of 0.44 eV, against a bar of 0.40 and 0.38 for predicting no change", "work of separation": "an error in a change of 1.04 J/m², against a bar of 0.45 and 0.54 for predicting no change"}}, "known_limit": "Against measurements of liquid metals on crystals with a gap, this method's works of separation did worse than predicting no change. They are those of ideal, clean faces, and can be many times the measured ones, above all on diamond, SiC and nitrides. Our DFT code often warns that a k-mesh, which is shifted off Γ, lacks the crystal's symmetry. For 107 bulk crystals with that warning, the HSE06 gaps were within 0.1 eV of VASP's. Its effect on the slabs is untested.", "warnings": ["So thin a slab of Bi(01-12) tends to pair its four planes into two bilayers, and then lacks the bulk's interior.", "Nothing tests how far the two crystals would react in time, or whether this interface could be grown. Other faces, endings or oxygen contents can give very different values."], "caution": "Some of these results are doubtful; see the notes after them.", "substrate": {"formula": "AgAlTe2", "space_group": "I-42d", "lattice_lengths_A": [6.338, 6.338, 12.03], "face": "(101)", "cells_in_the_ending": 1, "outer_planes_before_relaxing": "Te, Al at 0.6 Å, Te at 1.3 Å, Al at 2.0 Å", "on_the_relaxed_bare_face": "each element's outermost atom lies at a depth of 0.0 Å for Te, 1.3 Å for Al and 3.2 Å for Ag", "hse06_gap_eV": 1.96, "r2scan_rvv10_gap_without_spin_orbit_coupling_eV": 1.71, "spin_orbit_coupling_included": true, "bare_ionisation_energy_eV": 5.54, "bare_electron_affinity_eV": 3.58}, "film": {"formula": "Bi", "space_group": "R-3m", "lattice_lengths_A": [4.524, 4.524, 12.052], "face": "(01-12)", "cells_in_the_ending": 1, "outer_planes_before_relaxing": "Bi₂, Bi₂ at 3.4 Å", "note": "The lattice lengths are the unstrained crystal's, and the bare levels the strained film's.", "bare_work_function_eV": 4.0}, "fit": "4 cells of Bi(01-12) on 2 of AgAlTe₂(101), with [20-2-1] along [010], in 86.2 Å² and 96 atoms; the film is strained by +4.3% and −4.7% in the plane and +0.4% along its normal", "values": {"electron_barrier_eV": 1.49, "hole_barrier_eV": 0.47, "work_of_separation_J_per_m2": 0.38, "shortest_distance_across_A": 2.82, "interface_dipole_eV": -1.08}, "standard_errors": {}, "definitions": {"electron_barrier_eV": "The substrate's conduction edge less the Fermi level.", "hole_barrier_eV": "The Fermi level less the substrate's valence edge.", "work_of_separation_J_per_m2": "The energy to part the interface into two relaxed slabs, with the film still strained.", "shortest_distance_across_A": "The shortest distance between an atom of the substrate and one of the film.", "interface_dipole_eV": "How far joining raises the film's levels against the substrate's, from where a common vacuum level puts them."}, "search": ["the learned potential PET-MAD, with D3's dispersion, relaxed 64 placings of 2 pairs of endings, and has a work of separation of 0.36 J/m² for this one", "AgAlTe₂ ends, before relaxing and in one cell of its face, in Te, Al at 0.6 Å, Te at 1.3 Å, Al at 2.0 Å", "Bi ends, before relaxing and in one cell of its face, in Bi₂, Bi₂ at 3.4 Å"], "other_endings": ["in the same DFT with AgAlTe₂ ending in Ag, Te at 0.7 Å, Ag at 1.4 Å, Te at 2.2 Å, which ranks 0.06 J/m² behind: electron barrier 1.14 eV, hole barrier 0.83 eV, dipole −0.61 eV and work of separation 0.33 J/m², with a bare ionisation energy of 5.44 eV for AgAlTe₂ and Bi–Ag nearest across (its joined cell's furthest atom, of Ag, moved 1.16 Å; less sure, for a rearranged bare slab)"], "bonding": "shortest distance across 2.82 Å (Bi–Al, the film's atom first); contacts within 1.17 times their covalent radii and 0.7 Å of both atoms' shortest: Bi–Al 2.3 per nm² at 2.82–2.84 Å, Bi–Te 2.3 per nm² at 3.04–3.10 Å", "structure": {"cell_A": [[6.338, 0.0, 0.0], [0.0, 13.597, 0.0], [0.0, 0.0, 48.0]], "symbols": "Ag Te Ag Te Al Te Al Te Ag Te Ag Te Al Te Al Te Ag Te Ag Te Al Te Al Te Ag Te Ag Te Al Te Al Te Ag Te Ag Te Al Te Al Te Ag Te Ag Te Al Te Al Te Ag Te Ag Te Al Te Al Te Ag Te Ag Te Al Te Al Te Bi Bi Bi Bi Bi Bi Bi Bi Bi Bi Bi Bi Bi Bi Bi Bi Bi Bi Bi Bi Bi Bi Bi Bi Bi Bi Bi Bi Bi Bi Bi Bi", "substrate_atoms": 64, "positions_from_the_learned_potential_A": [[6.1, 2.42, 8.07], [4.12, 3.92, 7.25], [5.96, 5.28, 8.72], [1.75, 1.1, 9.18], [3.26, 3.26, 9.6], [1.76, 5.29, 10.42], [0.02, 0.61, 11.1], [4.76, 2.61, 11.67], [6.34, 4.73, 12.5], [1.46, 0.01, 13.2], [3.17, 2.07, 13.91], [1.58, 4.2, 14.72], [3.17, 6.21, 15.31], [4.88, 1.48, 16.01], [6.34, 3.55, 16.71], [4.75, 5.56, 17.3], [3.17, 0.89, 18.11], [1.46, 2.96, 18.81], [3.17, 5.03, 19.51], [4.75, 0.36, 20.33], [6.34, 2.37, 20.91], [4.88, 4.44, 21.62], [6.34, 6.51, 22.32], [1.58, 1.72, 22.9], [3.18, 3.85, 23.76], [1.44, 5.94, 24.41], [0.12, 1.12, 25.19], [4.81, 3.24, 25.93], [6.29, 5.33, 26.5], [1.63, 0.5, 27.43], [3.2, 2.56, 27.91], [1.86, 4.83, 28.2], [2.93, 9.22, 8.07], [0.95, 10.72, 7.25], [2.79, 12.08, 8.72], [4.92, 7.9, 9.18], [0.09, 10.06, 9.6], [4.93, 12.09, 10.42], [3.18, 7.41, 11.1], [1.59, 9.4, 11.67], [3.17, 11.53, 12.5], [4.62, 6.8, 13.2], [6.34, 8.87, 13.91], [4.75, 11.0, 14.72], [6.34, 13.01, 15.31], [1.71, 8.28, 16.01], [3.17, 10.35, 16.71], [1.58, 12.36, 17.3], [6.34, 7.69, 18.11], [4.62, 9.76, 18.81], [6.34, 11.83, 19.51], [1.58, 7.16, 20.33], [3.17, 9.17, 20.91], [1.71, 11.24, 21.62], [3.17, 13.3, 22.32], [4.75, 8.51, 22.9], [6.32, 10.66, 23.73], [4.61, 12.75, 24.4], [3.31, 7.89, 25.22], [1.64, 10.04, 25.87], [3.07, 12.16, 26.44], [4.88, 7.33, 27.45], [0.06, 9.46, 27.89], [4.9, 11.62, 28.19], [4.38, 5.28, 40.75], [4.4, 9.09, 40.6], [4.37, 8.76, 37.55], [4.4, 5.71, 37.65], [1.24, 8.81, 34.43], [4.38, 9.2, 34.08], [4.36, 8.77, 31.07], [4.41, 5.72, 31.14], [4.38, 12.07, 40.75], [4.4, 2.29, 40.6], [4.37, 1.96, 37.55], [4.4, 12.51, 37.65], [1.16, 1.82, 34.17], [4.37, 2.3, 34.28], [4.16, 2.15, 30.59], [4.23, 12.69, 31.08], [1.21, 8.68, 40.75], [1.23, 12.48, 40.6], [1.2, 12.16, 37.55], [1.24, 9.11, 37.65], [4.36, 12.23, 34.27], [1.15, 12.36, 33.93], [1.15, 12.21, 30.88], [1.08, 9.18, 30.51], [1.21, 1.88, 40.75], [1.23, 5.69, 40.6], [1.2, 5.36, 37.55], [1.24, 2.31, 37.65], [4.39, 5.32, 34.19], [1.26, 5.82, 34.34], [1.15, 5.38, 31.24], [1.1, 2.34, 31.19]], "relaxed_positions_A": [[6.1, 2.42, 8.07], [4.12, 3.92, 7.25], [5.96, 5.28, 8.72], [1.75, 1.1, 9.18], [3.26, 3.26, 9.6], [1.76, 5.29, 10.42], [0.02, 0.61, 11.1], [4.76, 2.61, 11.67], [6.34, 4.73, 12.5], [1.46, 0.01, 13.2], [3.17, 2.07, 13.91], [1.58, 4.2, 14.72], [3.17, 6.21, 15.31], [4.88, 1.48, 16.01], [6.34, 3.55, 16.71], [4.75, 5.56, 17.3], [3.17, 0.89, 18.11], [1.46, 2.96, 18.81], [3.17, 5.03, 19.51], [4.75, 0.36, 20.33], [6.34, 2.37, 20.91], [4.88, 4.44, 21.62], [6.34, 6.51, 22.32], [1.58, 1.72, 22.9], [3.18, 3.85, 23.76], [1.46, 5.94, 24.42], [0.14, 1.12, 25.19], [4.81, 3.24, 25.94], [6.29, 5.35, 26.49], [1.64, 0.52, 27.44], [3.28, 2.52, 27.97], [1.96, 4.87, 28.15], [2.93, 9.22, 8.07], [0.95, 10.72, 7.25], [2.79, 12.08, 8.72], [4.92, 7.9, 9.18], [0.09, 10.06, 9.6], [4.93, 12.09, 10.42], [3.18, 7.41, 11.1], [1.59, 9.4, 11.67], [3.17, 11.53, 12.5], [4.62, 6.8, 13.2], [6.34, 8.87, 13.91], [4.75, 11.0, 14.72], [6.34, 13.01, 15.31], [1.71, 8.28, 16.01], [3.17, 10.35, 16.71], [1.58, 12.36, 17.3], [6.34, 7.69, 18.11], [4.62, 9.76, 18.81], [6.34, 11.83, 19.51], [1.58, 7.16, 20.33], [3.17, 9.17, 20.91], [1.71, 11.24, 21.62], [3.17, 13.3, 22.32], [4.75, 8.51, 22.9], [6.31, 10.67, 23.73], [4.61, 12.76, 24.42], [3.34, 7.9, 25.23], [1.63, 10.03, 25.87], [3.06, 12.15, 26.45], [4.91, 7.35, 27.45], [0.13, 9.44, 27.94], [4.97, 11.64, 28.16], [4.36, 5.25, 40.73], [4.38, 9.06, 40.59], [4.35, 8.73, 37.53], [4.38, 5.69, 37.63], [1.2, 8.76, 34.39], [4.36, 9.17, 34.09], [4.35, 8.78, 31.04], [4.36, 5.76, 31.14], [4.36, 12.05, 40.73], [4.38, 2.26, 40.59], [4.35, 1.94, 37.53], [4.38, 12.49, 37.63], [1.08, 1.9, 34.05], [4.27, 2.3, 34.32], [4.2, 2.06, 30.63], [4.24, 12.61, 31.01], [1.19, 8.65, 40.73], [1.21, 12.46, 40.59], [1.18, 12.13, 37.53], [1.21, 9.09, 37.63], [4.37, 12.2, 34.3], [1.16, 12.46, 33.92], [1.16, 12.2, 30.86], [1.11, 9.17, 30.57], [1.19, 1.85, 40.73], [1.21, 5.66, 40.59], [1.18, 5.34, 37.53], [1.21, 2.29, 37.63], [4.37, 5.32, 34.2], [1.24, 5.8, 34.36], [1.15, 5.34, 31.05], [1.06, 2.32, 31.04]], "largest_force_eV_per_A": 0.023}, "notes_on_the_results": {"warnings": ["Bi has few states at its Fermi level, which its faces, strain or doping can therefore move, and it's calculated without spin–orbit coupling."]}, "run_times": ["structure search with the learned potential PET-MAD and D3 (96 atoms): 242 s on 16 vCPUs (AMD EPYC).", "r²SCAN+rVV10 potentials and edges of a bulk crystal in our DFT code (8 atoms): 5 s on 16 vCPUs (AMD EPYC).", "HSE06 band edges of a bulk crystal in our DFT code (8 atoms): 17 s on 16 vCPUs (AMD EPYC).", "r²SCAN+rVV10 relaxation of a slab in our DFT code, 5 runs (32 to 96 atoms): 50 to 891 s each on 16 vCPUs (AMD EPYC).", "r²SCAN+rVV10 single point of a slab in our DFT code, 2 runs (96 atoms): 195 to 227 s each on 60 vCPUs (AMD EPYC, Intel Xeon).", "r²SCAN+rVV10 single point of a slab in our DFT code, 3 runs (32 to 64 atoms): 52 to 170 s each on 16 vCPUs (AMD EPYC)."]}